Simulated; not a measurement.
{"formula": "BiAuF8", "space_group": "P2_1/m", "property": "Bader charges", "method": {"name": "r²SCAN+rVV10, with Bader's analysis of the density", "program": "our DFT code", "known_error": "In our tests on over 100 crystals, our DFT code's and VASP's mean charges of an element differed by 0.01 e in the median, and by about 0.3 e at most, in perchlorates, where our DFT code's match a calculation with all the electrons."}, "notes": ["Sites are numbered by element in the order of the structure's list, and are given only where an element's atoms differ by 0.05 e or more.", "A Bader charge is not an oxidation state: in a salt it's usually smaller, and in an alloy it also counts how the atoms share the space.", "Our own script averages the atoms' charges, and gives any maximum of the density on a bond between two like atoms of a non-metal or metalloid to those atoms.", "The values leave out spin–orbit coupling.", "The remaining notes are on the crystal's structure and ground state.", "In our tests on compounds of Rh, Ir, Pd, Pt or Au with oxygen or a halogen, the gap in r²SCAN+rVV10 was typically 30 to 50% narrower than HSE06's, which may itself be too wide."], "values": {"mean_charges_e": {"Bi": 2.32, "Au": 2.21, "F": -0.57}, "charges_of_unlike_sites_e": {"F1": -0.44, "F2": -0.51, "F3": -0.56, "F4": -0.58, "F5": -0.72, "F6": -0.51}, "mean_basin_volumes_Å3": {"Bi": 15.8, "Au": 11.4, "F": 14.0}}, "structure": {"cell": {"a": 6.25, "b": 6.567, "c": 7.088, "beta": 105.66}, "sites": [["Bi", "2e", 0.0785, 0.25, 0.4196], ["Au", "2e", 0.6973, 0.25, 0.8078], ["F", "2e", 0.4404, 0.25, 0.8982], ["F", "2e", 0.5081, 0.25, 0.5467], ["F", "2e", 0.8863, 0.25, 0.0713], ["F", "2e", 0.9712, 0.25, 0.7278], ["F", "4f", 0.1977, 0.5326, 0.6037], ["F", "4f", 0.2958, 0.0412, 0.1957]], "relaxed_in": "r²SCAN+rVV10", "starting_structure": "a guess, made by putting other elements into another crystal's structure, and relaxing or resizing it with learned potentials"}, "ground_state": {"method": "r²SCAN+rVV10", "program": "our DFT code", "energy_above_hull_meV_per_atom": 0, "magnetic_order": "none"}, "run_times": {"this_property": ["Our DFT code, r²SCAN+rVV10 single point with Bader charges (20 atoms, 150 k-points): 14 s on 16 vCPUs (AMD EPYC)."]}}